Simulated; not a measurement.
{"series": "Ordered monolayers: R = dodecyl; bare Re(0001); 5.08 molecules per nm²", "what_changes": "the head", "about": "These values are gathered from the members' own records, and the series may have further members that aren't given here. A pair of members is compared in the methods that have both. The methods disagree on it if two put it in opposite orders, each by more than any stated margin, and it's otherwise too close to tell if one is within that margin. Signs are counted likewise. A percentage is null where the mean size is within the margin. Agreement between methods doesn't show that they're right.", "quantities": [{"quantity": "the energy of the equation, per molecule, in eV", "methods_and_checks": ["Plane-wave PAW DFT in VASP 6.6.1, at 0 K with no vibrations. rev-vdW-DF2 relaxed the structures, and r²SCAN+rVV10, optB88-vdW and BEEF-vdW are single points on those. These calculations missed our marks against measured monolayers, as their changes of work function are off by 69 to 87%, mostly too negative, and their energies are unchecked. A second, harder search of 55 random layers found a packing over 0.1 eV lower for 3 of them, by up to 0.3 eV (16%). It moved their changes of work function, which depend strongly on the packing, by about 0.14 eV (12%) on average, and by up to 1.6 eV."], "members": [{"member": "R–COOH → RCOO* + ½ H₂", "rev-vdW-DF2": -2.32, "r²SCAN+rVV10": -2.5, "optB88-vdW": -2.82, "BEEF-vdW": -1.7}, {"member": "R–NH₂ → RNH₂*", "rev-vdW-DF2": -1.81, "r²SCAN+rVV10": -1.89, "optB88-vdW": -2.2, "BEEF-vdW": -1.18}, {"member": "R–PO(OH)₂ → RPO₃H* + ½ H₂", "rev-vdW-DF2": -3.21, "r²SCAN+rVV10": -3.51, "optB88-vdW": -3.68, "BEEF-vdW": -2.24}, {"member": "R–SH → RS* + ½ H₂", "rev-vdW-DF2": -2.83, "r²SCAN+rVV10": -2.95, "optB88-vdW": -3.13, "BEEF-vdW": -2.23}], "agreement": {"margin": 0.1, "all methods": {"on_each_member's_sign": {"agree": 4, "disagree": 0}, "on_each_pair's_order": {"agree": 5, "disagree": 0, "too_close_to_tell": 1}}, "r²SCAN+rVV10 against rev-vdW-DF2": {"on_each_member's_sign": {"agree": 4, "disagree": 0}, "on_each_pair's_order": {"agree": 6, "disagree": 0}, "mean_difference": -0.17, "mean_absolute_difference_as_percent_of_the_mean_size": 6.7, "mean_absolute_difference_in_changes_between_members_as_percent_of_their_mean_size": 15.3}, "optB88-vdW against rev-vdW-DF2": {"on_each_member's_sign": {"agree": 4, "disagree": 0}, "on_each_pair's_order": {"agree": 6, "disagree": 0}, "mean_difference": -0.415, "mean_absolute_difference_as_percent_of_the_mean_size": 16.3, "mean_absolute_difference_in_changes_between_members_as_percent_of_their_mean_size": 14.4}, "BEEF-vdW against rev-vdW-DF2": {"on_each_member's_sign": {"agree": 4, "disagree": 0}, "on_each_pair's_order": {"agree": 5, "disagree": 0, "too_close_to_tell": 1}, "mean_difference": 0.705, "mean_absolute_difference_as_percent_of_the_mean_size": 27.7, "mean_absolute_difference_in_changes_between_members_as_percent_of_their_mean_size": 23.8}}}, {"quantity": "the change of work function, in eV", "methods_and_checks": ["Plane-wave PAW DFT in VASP 6.6.1, at 0 K with no vibrations. rev-vdW-DF2 relaxed the structures, and r²SCAN+rVV10, optB88-vdW and BEEF-vdW are single points on those. These calculations missed our marks against measured monolayers, as their changes of work function are off by 69 to 87%, mostly too negative, and their energies are unchecked. A second, harder search of 55 random layers found a packing over 0.1 eV lower for 3 of them, by up to 0.3 eV (16%). It moved their changes of work function, which depend strongly on the packing, by about 0.14 eV (12%) on average, and by up to 1.6 eV."], "members": [{"member": "R–COOH → RCOO* + ½ H₂", "rev-vdW-DF2": -1.9, "r²SCAN+rVV10": -1.99, "optB88-vdW": -1.83, "BEEF-vdW": -1.75}, {"member": "R–NH₂ → RNH₂*", "rev-vdW-DF2": -3.05, "r²SCAN+rVV10": -3.19, "optB88-vdW": -3.05, "BEEF-vdW": -3.03}, {"member": "R–PO(OH)₂ → RPO₃H* + ½ H₂", "rev-vdW-DF2": -2.74, "r²SCAN+rVV10": -2.78, "optB88-vdW": -2.68, "BEEF-vdW": -2.58}, {"member": "R–SH → RS* + ½ H₂", "rev-vdW-DF2": -1.79, "r²SCAN+rVV10": -1.85, "optB88-vdW": -1.73, "BEEF-vdW": -1.65}], "agreement": {"margin": 0.3, "all methods": {"on_each_member's_sign": {"agree": 4, "disagree": 0}, "on_each_pair's_order": {"agree": 5, "disagree": 0, "too_close_to_tell": 1}}, "r²SCAN+rVV10 against rev-vdW-DF2": {"on_each_member's_sign": {"agree": 4, "disagree": 0}, "on_each_pair's_order": {"agree": 5, "disagree": 0, "too_close_to_tell": 1}, "mean_difference": -0.0825, "mean_absolute_difference_as_percent_of_the_mean_size": 3.5, "mean_absolute_difference_in_changes_between_members_as_percent_of_their_mean_size": 7.1}, "optB88-vdW against rev-vdW-DF2": {"on_each_member's_sign": {"agree": 4, "disagree": 0}, "on_each_pair's_order": {"agree": 5, "disagree": 0, "too_close_to_tell": 1}, "mean_difference": 0.0475, "mean_absolute_difference_as_percent_of_the_mean_size": 2.0, "mean_absolute_difference_in_changes_between_members_as_percent_of_their_mean_size": 4.5}, "BEEF-vdW against rev-vdW-DF2": {"on_each_member's_sign": {"agree": 4, "disagree": 0}, "on_each_pair's_order": {"agree": 5, "disagree": 0, "too_close_to_tell": 1}, "mean_difference": 0.118, "mean_absolute_difference_as_percent_of_the_mean_size": 5.0, "mean_absolute_difference_in_changes_between_members_as_percent_of_their_mean_size": 9.3}}}]}